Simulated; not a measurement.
{"material": "Cmc2₁ Ca₃Ti₂O₇(100) on P31c Si₃N₄(10-10)", "family": "junctions of semiconductors and insulators", "design": {"substrate": "Si3N4 P31c", "film": "Ca3Ti2O7", "fit": 1}, "method": "One abrupt interface between two stoichiometric slabs in vacuum, at 0 K, with the film strained to the substrate. Indices are on the axes of each space group's standard setting. Each crystal was relaxed beforehand in r²SCAN+rVV10 in VASP. The learned potential PET-MAD ranked its faces and endings, and with D3 chose the arrangement, and but for magnetic metals and some other magnets set the film's thinning and inner displacements and each slab's far face, which DFT holds as they are. r²SCAN+rVV10 in our DFT code (PAW, 480 eV, dipole correction) relaxed up to 6 Å on each side of the interface, and the same atoms of each slab alone, for up to three pairs of endings. The values are those of the pair with the highest work of separation less the cost of its two cuts, which is the potential's less what the bare slabs gain in DFT. Band edges are those of the unstrained bulk crystals in HSE06, plus any spin–orbit shift from r²SCAN in VASP, lined up by the atoms' potentials in each slab's middle, and followed to the interface along any field there.", "check_against_measurements": {"summary": "The valence offsets were compared with published measurements on 103 pairs, whatever face was measured, and the conduction offsets on 40, many of them derived from measured gaps. They were 0.91 and 0.93 eV off (root mean square). Half of the valence offsets were within 0.38 eV, but 19 missed by over 1 eV, and the worst by 3.9 eV. Sorted afterwards, those with a face that is said to be made neutral by a partly filled plane, or with a warning of a field, did no better than predicting no change, and those with a gap of over 6 eV were about 1.2 eV off. The work and the dipole are unchecked. About a fifth of the library was added after this comparison: most of its magnets, ordered alloys and semimetals, every crystal of over 24 atoms, and those with Pr, Nd or a noble gas.", "properties": {"valence offset": {"bar": "missed, with a mean error in a change of 0.92 eV, against a bar of 0.35 and 1.76 for predicting no change", "least_change_taken_as_resolved": "0.95 eV"}, "conduction offset": {"bar": "missed, with a mean error in a change of 0.70 eV, against a bar of 0.35 and 1.42 for predicting no change", "least_change_taken_as_resolved": "0.95 eV"}}}, "known_limit": "Our DFT code often warns that a k-mesh, which is shifted off Γ, lacks the crystal's symmetry. For 107 bulk crystals with that warning, the HSE06 gaps were within 0.1 eV of VASP's. Its effect on the slabs is untested.", "warnings": ["Only those faces of Si₃N₄ that have small cells were tried, so it may have one of lower energy.", "Nothing tests how far the two crystals would react in time, or whether this interface could be grown. Other faces, endings or oxygen contents can give very different values."], "caution": "Some of these results are doubtful; see the notes after them.", "substrate": {"formula": "Si3N4", "space_group": "P31c", "lattice_lengths_A": [7.744, 7.744, 5.614], "face": "(10-10)", "cells_in_the_ending": 1, "outer_planes_before_relaxing": "Si, SiN at 0.7 Å, N₄ at 1.2 Å, Si at 1.7 Å (the cut goes through a plane of Si₂, and leaves it partly filled, with Si)", "on_the_relaxed_bare_face": "each element's outermost atom lies at a depth of 0.0 Å for Si and 0.1 Å for N", "hse06_gap_eV": 6.14, "r2scan_rvv10_gap_without_spin_orbit_coupling_eV": 5.31, "spin_orbit_coupling_included": false, "bare_ionisation_energy_eV": 6.66, "bare_electron_affinity_eV": 0.52}, "film": {"formula": "Ca3Ti2O7", "space_group": "Cmc2_1", "lattice_lengths_A": [19.41, 5.4, 5.436], "face": "(100)", "cells_in_the_ending": 1, "outer_planes_before_relaxing": "Ca₂O₂, Ti₂O₂ at 1.8 Å, O₂ at 2.2 Å", "on_the_relaxed_bare_face": "each element's outermost atom lies at a depth of 0.0 Å for O, 0.2 Å for Ca and 1.9 Å for Ti", "note": "The lattice lengths are the unstrained crystal's, and the bare levels the strained film's.", "hse06_gap_eV": 4.03, "r2scan_rvv10_gap_without_spin_orbit_coupling_eV": 2.87, "spin_orbit_coupling_included": false, "bare_ionisation_energy_eV": 5.25, "bare_electron_affinity_eV": 1.21}, "fit": "3 cells of Ca₃Ti₂O₇(100) on 2 of Si₃N₄(10-10), with [001] along [0001], in 86.9 Å² and 312 atoms; the film is strained by +3.3% and −4.4% in the plane and +0.8% along its normal", "values": {"valence_offset_eV": -1.53, "conduction_offset_eV": -3.64, "work_of_separation_J_per_m2": 2.31, "shortest_distance_across_A": 1.61, "interface_dipole_eV": -2.95, "alignment": "staggered (type II), with the lower conduction edge in Ca₃Ti₂O₇ and the higher valence edge in Si₃N₄"}, "standard_errors": {}, "definitions": {"valence_offset_eV": "The film's valence edge less the substrate's.", "conduction_offset_eV": "The film's conduction edge less the substrate's.", "work_of_separation_J_per_m2": "The energy to part the interface into two relaxed slabs, with the film still strained.", "shortest_distance_across_A": "The shortest distance between an atom of the substrate and one of the film.", "interface_dipole_eV": "How far joining raises the film's levels against the substrate's, from where a common vacuum level puts them."}, "search": ["the learned potential PET-MAD, with D3's dispersion, relaxed 64 placings of 2 pairs of endings, and has a work of separation of 2.45 J/m² for this one", "Si₃N₄ ends, before relaxing and in one cell of its face, in Si, SiN at 0.7 Å, N₄ at 1.2 Å, Si at 1.7 Å (the cut goes through a plane of Si₂, and leaves it partly filled, with Si)", "Ca₃Ti₂O₇ ends, before relaxing and in one cell of its face, in Ca₂O₂, Ti₂O₂ at 1.8 Å, O₂ at 2.2 Å"], "other_endings": ["in the same DFT with Si₃N₄ ending in N₂, Si₂N at 0.5 Å, Si at 1.1 Å, Si at 1.7 Å (the cut goes through a plane of N₄, and leaves it partly filled, with N₂), which ranks 1.45 J/m² behind: valence offset +1.50 eV, conduction offset −0.61 eV, dipole −1.69 eV and work of separation 1.09 J/m², with a bare ionisation energy of 8.44 eV for Si₃N₄ and O–Si nearest across (its joined cell's furthest atom, of O, moved 2.32 Å; less sure, for a rearranged joined cell, a rearranged bare slab and the start of a reaction or of mixing)"], "bonding": "shortest distance across 1.61 Å (O–Si, the film's atom first); contacts within 1.17 times their covalent radii and 0.7 Å of both atoms' shortest: O–Si 3.5 per nm² at 1.61–1.66 Å, Ca–N 8.1 per nm² at 2.32–2.87 Å, Ca–Si 1.2 per nm² at 2.97 Å", "structure": {"cell_A": [[5.614, 0.0, 0.0], [0.0, 15.488, 0.0], [0.0, 0.0, 51.84]], "symbols": "Si Si N N N N N Si Si Si Si N N N N N N Si Si Si Si N N N N N Si Si Si Si N N N N N Si Si Si Si N N N N N N Si Si Si Si N N N N N Si Si Si Si N N N N N Si Si Si Si N N N N N N Si Si Si Si N N N N N Si Si Si Si N N N N N Si Si Si Si N N N N N N Si Si Si Si N N N N N Si Si Si Si N N N N N Si Si Si Si N N N N N N Si Si Si Si N N N N N Si Si Si Si N N N N N Si Si Si Si N N N N N N Si Si Si Si N N N N N Si Si O O Ca Ca O O Ti Ti O O Ca Ca O O O O Ti Ti O O Ca Ca O O O O Ca Ca O O Ti Ti O O Ca Ca O O O O Ti Ti O O Ca Ca O O O O Ca Ca O O Ti Ti O O Ca Ca O O O O Ti Ti O O Ca Ca O O O O Ca Ca O O Ti Ti O O Ca Ca O O O O Ti Ti O O Ca Ca O O O O Ca Ca O O Ti Ti O O Ca Ca O O O O Ti Ti O O Ca Ca O O O O Ca Ca O O Ti Ti O O Ca Ca O O O O Ti Ti O O Ca Ca O O", "substrate_atoms": 168, "positions_from_the_learned_potential_A": [[5.57, 0.75, 6.78], [2.64, 2.34, 7.4], [1.6, 1.05, 6.92], [4.28, 1.63, 7.25], [2.19, 3.83, 7.05], [0.08, 6.88, 7.27], [2.95, 6.31, 7.63], [1.68, 7.31, 7.88], [4.45, 6.42, 8.39], [4.41, 1.58, 9.07], [2.66, 4.72, 8.37], [4.35, 4.86, 9.06], [2.89, 2.3, 9.22], [1.59, 7.73, 9.55], [4.46, 7.7, 9.56], [0.17, 2.43, 9.56], [1.47, 4.97, 9.68], [5.58, 4.11, 9.99], [1.6, 1.61, 10.08], [1.62, 6.41, 10.63], [4.44, 7.4, 11.23], [0.22, 6.51, 11.65], [3.02, 6.5, 11.63], [5.3, 3.87, 11.73], [1.53, 1.69, 11.8], [4.34, 1.16, 12.11], [5.61, 2.3, 12.38], [5.61, 5.22, 12.76], [2.81, 1.35, 12.93], [2.81, 6.17, 13.31], [1.53, 5.03, 13.58], [4.34, 5.56, 13.89], [2.49, 7.74, 13.96], [0.22, 2.66, 14.06], [3.02, 2.63, 14.08], [1.64, 3.56, 14.5], [4.45, 2.56, 15.08], [4.45, 5.5, 15.62], [2.81, 0.22, 15.65], [4.34, 1.03, 15.89], [3.02, 6.32, 16.18], [1.64, 3.87, 16.2], [4.45, 3.87, 16.2], [0.22, 6.32, 16.22], [1.53, 1.03, 16.5], [5.61, 0.22, 16.75], [1.64, 5.5, 16.78], [1.64, 2.56, 17.32], [4.45, 3.56, 17.9], [0.22, 2.63, 18.31], [3.02, 2.66, 18.33], [5.3, 0.0, 18.43], [1.53, 5.56, 18.51], [4.34, 5.03, 18.81], [5.61, 6.17, 19.08], [5.61, 1.35, 19.47], [2.81, 5.22, 19.63], [2.81, 2.3, 20.02], [1.53, 1.16, 20.29], [4.35, 1.72, 20.59], [2.5, 3.88, 20.7], [0.22, 6.5, 20.77], [3.04, 6.48, 20.78], [1.64, 7.39, 21.2], [4.46, 6.37, 21.81], [4.49, 1.71, 22.32], [2.81, 4.11, 22.43], [4.36, 4.88, 22.69], [3.05, 2.46, 22.94], [1.7, 0.01, 22.84], [4.48, 0.07, 22.84], [0.27, 2.49, 22.94], [1.59, 4.9, 23.38], [0.02, 4.11, 23.68], [1.65, 1.62, 23.47], [1.55, 6.48, 24.16], [4.43, 7.35, 24.6], [0.11, 6.42, 25.01], [2.81, 7.04, 25.27], [5.29, 3.68, 25.28], [1.55, 1.42, 25.27], [4.41, 0.89, 25.69], [0.01, 2.18, 25.89], [2.74, 0.35, 25.93], [5.57, 8.5, 6.78], [2.64, 10.08, 7.4], [1.6, 8.8, 6.92], [4.28, 9.38, 7.25], [2.19, 11.58, 7.05], [0.08, 14.63, 7.27], [2.95, 14.06, 7.63], [1.68, 15.06, 7.88], [4.45, 14.17, 8.39], [4.41, 9.33, 9.07], [2.66, 12.46, 8.37], [4.35, 12.6, 9.06], [2.89, 10.05, 9.22], [1.59, 15.47, 9.55], [4.46, 15.45, 9.56], [0.17, 10.17, 9.56], [1.47, 12.72, 9.68], [5.58, 11.85, 9.99], [1.6, 9.36, 10.08], [1.62, 14.16, 10.63], [4.44, 15.14, 11.23], [0.22, 14.25, 11.65], [3.02, 14.25, 11.63], [5.3, 11.62, 11.73], [1.53, 9.43, 11.8], [4.34, 8.9, 12.11], [5.61, 10.05, 12.38], [5.61, 12.97, 12.76], [2.81, 9.09, 12.93], [2.81, 13.92, 13.31], [1.53, 12.77, 13.58], [4.34, 13.3, 13.89], [2.49, 15.49, 13.96], [0.22, 10.41, 14.06], [3.02, 10.37, 14.08], [1.64, 11.3, 14.5], [4.45, 10.3, 15.08], [4.45, 13.24, 15.62], [2.81, 7.97, 15.65], [4.34, 8.77, 15.89], [3.02, 14.07, 16.18], [1.64, 11.62, 16.2], [4.45, 11.62, 16.2], [0.22, 14.07, 16.22], [1.53, 8.77, 16.5], [5.61, 7.97, 16.75], [1.64, 13.24, 16.78], [1.64, 10.3, 17.32], [4.45, 11.3, 17.9], [0.22, 10.37, 18.31], [3.02, 10.41, 18.33], [5.3, 7.74, 18.43], [1.53, 13.3, 18.51], [4.34, 12.77, 18.81], [5.61, 13.92, 19.08], [5.61, 9.09, 19.47], [2.81, 12.97, 19.63], [2.81, 10.05, 20.02], [1.53, 8.9, 20.29], [4.34, 9.42, 20.56], [2.51, 11.63, 20.68], [0.23, 14.27, 20.76], [3.04, 14.27, 20.74], [1.65, 15.18, 21.17], [4.44, 14.23, 21.75], [4.39, 9.3, 22.27], [2.8, 11.84, 22.38], [4.27, 12.78, 22.69], [2.99, 10.17, 22.78], [1.62, 7.69, 22.87], [4.37, 7.69, 22.88], [0.08, 10.09, 23.02], [1.54, 12.59, 23.3], [5.48, 12.53, 23.95], [1.6, 9.34, 23.29], [1.73, 14.17, 23.93], [4.55, 15.12, 24.49], [0.22, 14.08, 24.75], [3.03, 14.4, 25.01], [4.91, 11.59, 25.23], [1.44, 9.57, 25.01], [4.35, 8.94, 25.38], [5.4, 10.1, 24.76], [2.69, 8.78, 25.81], [5.33, 15.4, 45.06], [2.53, 1.84, 45.06], [3.04, 15.1, 44.88], [0.23, 2.13, 44.87], [1.53, 14.06, 43.45], [4.34, 3.18, 43.45], [5.55, 15.07, 43.2], [2.75, 2.16, 43.2], [3.78, 0.6, 42.89], [0.98, 1.15, 42.89], [5.18, 2.11, 41.23], [2.37, 15.12, 41.24], [2.79, 2.53, 41.24], [5.59, 14.71, 41.25], [1.01, 1.12, 39.62], [3.82, 0.63, 39.62], [2.72, 2.15, 39.32], [5.53, 15.07, 39.32], [4.31, 3.21, 39.07], [1.5, 14.03, 39.07], [0.18, 2.17, 37.57], [2.98, 15.05, 37.57], [2.56, 1.86, 37.4], [5.35, 15.39, 37.4], [5.35, 2.48, 35.33], [2.56, 14.76, 35.33], [2.97, 2.15, 35.16], [0.18, 15.08, 35.16], [1.5, 1.12, 33.67], [4.31, 0.63, 33.67], [5.53, 2.16, 33.42], [2.73, 15.06, 33.42], [3.82, 3.21, 33.11], [1.01, 14.03, 33.11], [5.21, 14.89, 31.41], [2.37, 2.23, 31.51], [2.81, 15.43, 31.47], [5.51, 1.76, 31.49], [1.09, 14.01, 29.75], [3.81, 3.18, 29.83], [2.69, 15.07, 29.65], [5.45, 2.16, 29.68], [4.3, 0.68, 29.23], [1.48, 1.14, 29.49], [0.12, 15.22, 27.76], [2.66, 2.36, 27.97], [2.42, 15.38, 27.44], [0.17, 2.33, 27.52], [5.33, 5.07, 45.06], [2.53, 7.01, 45.06], [3.04, 4.77, 44.88], [0.23, 7.3, 44.87], [1.53, 3.73, 43.45], [4.34, 8.34, 43.45], [5.55, 4.75, 43.2], [2.75, 7.32, 43.2], [3.78, 5.76, 42.89], [0.98, 6.32, 42.89], [5.18, 7.27, 41.23], [2.37, 4.8, 41.24], [2.79, 7.69, 41.24], [5.59, 4.38, 41.25], [1.01, 6.29, 39.62], [3.82, 5.79, 39.62], [2.72, 7.31, 39.32], [5.53, 4.74, 39.32], [4.31, 8.37, 39.07], [1.5, 3.7, 39.07], [0.18, 7.34, 37.57], [2.98, 4.73, 37.57], [2.56, 7.02, 37.4], [5.35, 5.07, 37.4], [5.35, 7.65, 35.33], [2.56, 4.44, 35.33], [2.97, 7.31, 35.16], [0.18, 4.76, 35.16], [1.5, 6.29, 33.67], [4.31, 5.79, 33.67], [5.53, 7.33, 33.42], [2.73, 4.73, 33.42], [3.82, 8.37, 33.11], [1.01, 3.7, 33.11], [5.17, 4.73, 31.5], [2.38, 7.38, 31.49], [2.8, 5.1, 31.54], [5.57, 7.0, 31.53], [1.03, 3.66, 29.95], [3.83, 8.41, 29.81], [2.58, 4.75, 29.62], [5.5, 7.22, 29.56], [4.36, 5.72, 29.41], [1.59, 6.36, 29.51], [0.22, 5.09, 27.06], [3.09, 6.91, 27.84], [2.45, 4.6, 27.76], [5.38, 7.41, 27.75], [5.33, 10.23, 45.06], [2.53, 12.17, 45.06], [3.04, 9.94, 44.88], [0.23, 12.46, 44.87], [1.53, 8.89, 43.45], [4.34, 13.51, 43.45], [5.55, 9.91, 43.2], [2.75, 12.48, 43.2], [3.78, 10.92, 42.89], [0.98, 11.48, 42.89], [5.18, 12.43, 41.23], [2.37, 9.96, 41.24], [2.79, 12.86, 41.24], [5.59, 9.55, 41.25], [1.01, 11.45, 39.62], [3.82, 10.95, 39.62], [2.72, 12.48, 39.32], [5.53, 9.9, 39.32], [4.31, 13.54, 39.07], [1.5, 8.87, 39.07], [0.18, 12.5, 37.57], [2.98, 9.89, 37.57], [2.56, 12.18, 37.4], [5.35, 10.23, 37.4], [5.35, 12.81, 35.33], [2.56, 9.6, 35.33], [2.97, 12.47, 35.16], [0.18, 9.92, 35.16], [1.5, 11.45, 33.67], [4.31, 10.96, 33.67], [5.53, 12.49, 33.42], [2.73, 9.9, 33.42], [3.82, 13.53, 33.11], [1.01, 8.87, 33.11], [5.21, 9.83, 31.45], [2.35, 12.58, 31.42], [2.81, 10.34, 31.36], [0.0, 12.13, 31.41], [1.03, 8.92, 29.81], [3.81, 13.6, 29.84], [2.67, 9.9, 29.55], [5.51, 12.42, 29.3], [4.27, 10.95, 28.94], [1.48, 11.37, 28.91], [0.15, 9.63, 27.7], [3.35, 12.37, 26.89], [2.5, 9.08, 27.39], [5.24, 13.1, 27.67]], "relaxed_positions_A": [[5.57, 0.75, 6.78], [2.64, 2.34, 7.4], [1.6, 1.05, 6.92], [4.28, 1.63, 7.25], [2.19, 3.83, 7.05], [0.08, 6.88, 7.27], [2.95, 6.31, 7.63], [1.68, 7.31, 7.88], [4.45, 6.42, 8.39], [4.41, 1.58, 9.07], [2.66, 4.72, 8.37], [4.35, 4.86, 9.06], [2.89, 2.3, 9.22], [1.59, 7.73, 9.55], [4.46, 7.7, 9.56], [0.17, 2.43, 9.56], [1.47, 4.97, 9.68], [5.58, 4.11, 9.99], [1.6, 1.61, 10.08], [1.62, 6.41, 10.63], [4.44, 7.4, 11.23], [0.22, 6.51, 11.65], [3.02, 6.5, 11.63], [5.3, 3.87, 11.73], [1.53, 1.69, 11.8], [4.34, 1.16, 12.11], [5.61, 2.3, 12.38], [5.61, 5.22, 12.76], [2.81, 1.35, 12.93], [2.81, 6.17, 13.31], [1.53, 5.03, 13.58], [4.34, 5.56, 13.89], [2.49, 7.74, 13.96], [0.22, 2.66, 14.06], [3.02, 2.63, 14.08], [1.64, 3.56, 14.5], [4.45, 2.56, 15.08], [4.45, 5.5, 15.62], [2.81, 0.22, 15.65], [4.34, 1.03, 15.89], [3.02, 6.32, 16.18], [1.64, 3.87, 16.2], [4.45, 3.87, 16.2], [0.22, 6.32, 16.22], [1.53, 1.03, 16.5], [5.61, 0.22, 16.75], [1.64, 5.5, 16.78], [1.64, 2.56, 17.32], [4.45, 3.56, 17.9], [0.22, 2.63, 18.31], [3.02, 2.66, 18.33], [5.3, 0.0, 18.43], [1.53, 5.56, 18.51], [4.34, 5.03, 18.81], [5.61, 6.17, 19.08], [5.61, 1.35, 19.47], [2.81, 5.22, 19.63], [2.81, 2.3, 20.02], [1.53, 1.16, 20.29], [4.35, 1.72, 20.6], [2.51, 3.87, 20.71], [0.22, 6.5, 20.77], [3.04, 6.48, 20.79], [1.64, 7.39, 21.2], [4.45, 6.37, 21.81], [4.49, 1.71, 22.33], [2.81, 4.11, 22.43], [4.36, 4.88, 22.69], [3.05, 2.46, 22.95], [1.7, 0.01, 22.85], [4.49, 0.07, 22.85], [0.27, 2.49, 22.96], [1.59, 4.9, 23.39], [0.02, 4.12, 23.68], [1.65, 1.62, 23.48], [1.55, 6.48, 24.16], [4.44, 7.35, 24.61], [0.12, 6.43, 25.03], [2.82, 7.04, 25.29], [5.31, 3.69, 25.29], [1.54, 1.42, 25.29], [4.4, 0.9, 25.71], [0.0, 2.19, 25.9], [2.74, 0.35, 25.95], [5.57, 8.5, 6.78], [2.64, 10.08, 7.4], [1.6, 8.8, 6.92], [4.28, 9.38, 7.25], [2.19, 11.58, 7.05], [0.08, 14.63, 7.27], [2.95, 14.06, 7.63], [1.68, 15.06, 7.88], [4.45, 14.17, 8.39], [4.41, 9.33, 9.07], [2.66, 12.46, 8.37], [4.35, 12.6, 9.06], [2.89, 10.05, 9.22], [1.59, 15.47, 9.55], [4.46, 15.45, 9.56], [0.17, 10.17, 9.56], [1.47, 12.72, 9.68], [5.58, 11.85, 9.99], [1.6, 9.36, 10.08], [1.62, 14.16, 10.63], [4.44, 15.14, 11.23], [0.22, 14.25, 11.65], [3.02, 14.25, 11.63], [5.3, 11.62, 11.73], [1.53, 9.43, 11.8], [4.34, 8.9, 12.11], [5.61, 10.05, 12.38], [5.61, 12.97, 12.76], [2.81, 9.09, 12.93], [2.81, 13.92, 13.31], [1.53, 12.77, 13.58], [4.34, 13.3, 13.89], [2.49, 15.49, 13.96], [0.22, 10.41, 14.06], [3.02, 10.37, 14.08], [1.64, 11.3, 14.5], [4.45, 10.3, 15.08], [4.45, 13.24, 15.62], [2.81, 7.97, 15.65], [4.34, 8.77, 15.89], [3.02, 14.07, 16.18], [1.64, 11.62, 16.2], [4.45, 11.62, 16.2], [0.22, 14.07, 16.22], [1.53, 8.77, 16.5], [5.61, 7.97, 16.75], [1.64, 13.24, 16.78], [1.64, 10.3, 17.32], [4.45, 11.3, 17.9], [0.22, 10.37, 18.31], [3.02, 10.41, 18.33], [5.3, 7.74, 18.43], [1.53, 13.3, 18.51], [4.34, 12.77, 18.81], [5.61, 13.92, 19.08], [5.61, 9.09, 19.47], [2.81, 12.97, 19.63], [2.81, 10.05, 20.02], [1.53, 8.9, 20.29], [4.34, 9.42, 20.57], [2.52, 11.63, 20.69], [0.22, 14.27, 20.77], [3.03, 14.27, 20.75], [1.64, 15.18, 21.17], [4.43, 14.23, 21.76], [4.39, 9.3, 22.28], [2.8, 11.85, 22.39], [4.26, 12.79, 22.72], [2.99, 10.17, 22.8], [1.62, 7.69, 22.88], [4.38, 7.69, 22.89], [0.08, 10.08, 23.04], [1.53, 12.6, 23.3], [5.47, 12.53, 23.97], [1.61, 9.34, 23.3], [1.72, 14.18, 23.94], [4.55, 15.12, 24.5], [0.22, 14.09, 24.77], [3.03, 14.41, 25.03], [4.93, 11.59, 25.27], [1.45, 9.57, 25.04], [4.36, 8.94, 25.4], [5.41, 10.1, 24.78], [2.7, 8.77, 25.83], [5.34, 15.39, 45.07], [2.53, 1.84, 45.07], [3.05, 15.1, 44.89], [0.24, 2.13, 44.89], [1.54, 14.06, 43.46], [4.35, 3.18, 43.46], [5.56, 15.07, 43.21], [2.75, 2.16, 43.21], [3.79, 0.59, 42.9], [0.98, 1.15, 42.9], [5.19, 2.11, 41.25], [2.38, 15.12, 41.25], [2.79, 2.53, 41.26], [5.6, 14.71, 41.26], [1.02, 1.12, 39.63], [3.83, 0.63, 39.64], [2.73, 2.15, 39.33], [5.54, 15.07, 39.33], [4.32, 3.21, 39.08], [1.51, 14.03, 39.08], [0.19, 2.17, 37.58], [2.98, 15.05, 37.58], [2.56, 1.86, 37.41], [5.36, 15.39, 37.41], [5.36, 2.48, 35.34], [2.56, 14.76, 35.34], [2.98, 2.15, 35.17], [0.19, 15.08, 35.17], [1.51, 1.12, 33.68], [4.32, 0.63, 33.68], [5.54, 2.16, 33.43], [2.73, 15.06, 33.43], [3.82, 3.21, 33.12], [1.02, 14.03, 33.13], [5.21, 14.9, 31.42], [2.37, 2.24, 31.52], [2.81, 15.44, 31.49], [5.52, 1.77, 31.51], [1.1, 14.01, 29.76], [3.81, 3.18, 29.83], [2.69, 15.07, 29.65], [5.45, 2.15, 29.67], [4.32, 0.66, 29.25], [1.49, 1.14, 29.51], [0.13, 15.21, 27.75], [2.65, 2.37, 27.96], [2.43, 15.39, 27.47], [0.17, 2.33, 27.54], [5.34, 5.07, 45.07], [2.53, 7.01, 45.07], [3.05, 4.77, 44.89], [0.24, 7.3, 44.89], [1.54, 3.73, 43.46], [4.35, 8.34, 43.46], [5.56, 4.75, 43.21], [2.75, 7.32, 43.21], [3.79, 5.76, 42.9], [0.98, 6.31, 42.9], [5.19, 7.27, 41.25], [2.38, 4.8, 41.25], [2.79, 7.69, 41.26], [5.6, 4.38, 41.26], [1.02, 6.28, 39.63], [3.83, 5.79, 39.64], [2.73, 7.31, 39.33], [5.54, 4.74, 39.33], [4.32, 8.37, 39.08], [1.51, 3.7, 39.08], [0.19, 7.33, 37.58], [2.98, 4.73, 37.58], [2.56, 7.02, 37.41], [5.36, 5.07, 37.41], [5.36, 7.65, 35.34], [2.56, 4.44, 35.34], [2.98, 7.31, 35.17], [0.19, 4.76, 35.17], [1.51, 6.29, 33.68], [4.32, 5.79, 33.68], [5.54, 7.33, 33.43], [2.73, 4.73, 33.43], [3.82, 8.37, 33.12], [1.02, 3.7, 33.13], [5.16, 4.71, 31.49], [2.38, 7.38, 31.5], [2.8, 5.1, 31.55], [5.58, 7.0, 31.55], [1.04, 3.66, 29.96], [3.84, 8.41, 29.83], [2.59, 4.75, 29.63], [5.51, 7.22, 29.57], [4.37, 5.72, 29.43], [1.61, 6.37, 29.52], [0.24, 5.11, 27.05], [3.11, 6.9, 27.85], [2.46, 4.61, 27.76], [5.4, 7.42, 27.76], [5.34, 10.23, 45.07], [2.53, 12.17, 45.07], [3.05, 9.94, 44.89], [0.24, 12.46, 44.89], [1.54, 8.89, 43.46], [4.35, 13.51, 43.46], [5.56, 9.91, 43.21], [2.75, 12.48, 43.21], [3.79, 10.92, 42.9], [0.98, 11.48, 42.9], [5.19, 12.43, 41.25], [2.38, 9.96, 41.25], [2.79, 12.86, 41.26], [5.6, 9.55, 41.26], [1.02, 11.45, 39.63], [3.83, 10.95, 39.64], [2.73, 12.47, 39.33], [5.54, 9.9, 39.33], [4.32, 13.53, 39.08], [1.51, 8.87, 39.08], [0.19, 12.5, 37.58], [2.98, 9.89, 37.58], [2.56, 12.18, 37.41], [5.36, 10.23, 37.41], [5.36, 12.81, 35.34], [2.56, 9.6, 35.34], [2.98, 12.47, 35.17], [0.19, 9.92, 35.17], [1.51, 11.45, 33.68], [4.32, 10.96, 33.68], [5.54, 12.49, 33.43], [2.73, 9.9, 33.43], [3.82, 13.53, 33.12], [1.02, 8.87, 33.13], [5.2, 9.83, 31.45], [2.35, 12.59, 31.43], [2.81, 10.34, 31.38], [0.0, 12.12, 31.43], [1.03, 8.92, 29.83], [3.81, 13.59, 29.87], [2.67, 9.89, 29.56], [5.5, 12.42, 29.32], [4.28, 10.94, 28.95], [1.5, 11.37, 28.9], [0.16, 9.63, 27.69], [3.34, 12.3, 26.95], [2.51, 9.08, 27.42], [5.22, 13.11, 27.7]], "largest_force_eV_per_A": 0.044}, "notes_on_the_results": {"warnings": ["Alone, the slab of Si₃N₄ has states deep in its gap, as a face that isn't fully reconstructed does. Its bare levels, the dipole and the work may therefore be far from a real surface's, and so may the line-up where the crystals hardly bond."]}, "run_times": ["structure search with the learned potential PET-MAD and D3 (312 atoms): 1,069 s on 16 vCPUs (Intel Xeon).", "r²SCAN+rVV10 potentials and edges of a bulk crystal in our DFT code, 2 runs (24 to 28 atoms): 8 to 9 s each on 16 vCPUs (AMD EPYC).", "HSE06 band edges of a bulk crystal in our DFT code (28 atoms): 12 s on 16 vCPUs (AMD EPYC).", "HSE06 band edges of a bulk crystal in our DFT code (24 atoms): 19 s on 60 vCPUs (AMD EPYC).", "r²SCAN+rVV10 relaxation of a slab in our DFT code, 5 runs (144 to 312 atoms): 97 to 2,070 s each on 16 vCPUs (AMD EPYC, Intel Xeon).", "r²SCAN+rVV10 single point of a slab in our DFT code, 5 runs (144 to 312 atoms): 76 to 391 s each on 16 vCPUs (AMD EPYC, Intel Xeon)."]}